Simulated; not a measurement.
{"material": "P6₃/mmc InSe(0001) on Cmcm InI(010)", "family": "junctions of semiconductors and insulators", "design": {"substrate": "InI", "film": "InSe", "fit": 1}, "method": "One abrupt interface between two stoichiometric slabs in vacuum, at 0 K, with the film strained to the substrate. Indices are on the axes of each space group's standard setting. Each crystal was relaxed beforehand in r²SCAN+rVV10 in VASP. The learned potential PET-MAD ranked its faces and endings, and with D3 chose the arrangement, and but for magnetic metals and some other magnets set the film's thinning and inner displacements and each slab's far face, which DFT holds as they are. r²SCAN+rVV10 in our DFT code (PAW, 480 eV, dipole correction) relaxed up to 6 Å on each side of the interface, and the same atoms of each slab alone, for up to three pairs of endings. The values are those of the pair with the highest work of separation less the cost of its two cuts, which is the potential's less what the bare slabs gain in DFT. Band edges are those of the unstrained bulk crystals in HSE06, plus any spin–orbit shift from r²SCAN in VASP, lined up by the atoms' potentials in each slab's middle, and followed to the interface along any field there.", "check_against_measurements": {"summary": "The valence offsets were compared with published measurements on 103 pairs, whatever face was measured, and the conduction offsets on 40, many of them derived from measured gaps. They were 0.91 and 0.93 eV off (root mean square). Half of the valence offsets were within 0.38 eV, but 19 missed by over 1 eV, and the worst by 3.9 eV. Sorted afterwards, those with a face that is said to be made neutral by a partly filled plane, or with a warning of a field, did no better than predicting no change, and those with a gap of over 6 eV were about 1.2 eV off. The work and the dipole are unchecked. About a fifth of the library was added after this comparison: most of its magnets, ordered alloys and semimetals, every crystal of over 24 atoms, and those with Pr, Nd or a noble gas.", "properties": {"valence offset": {"bar": "missed, with a mean error in a change of 0.92 eV, against a bar of 0.35 and 1.76 for predicting no change", "least_change_taken_as_resolved": "0.95 eV"}, "conduction offset": {"bar": "missed, with a mean error in a change of 0.70 eV, against a bar of 0.35 and 1.42 for predicting no change", "least_change_taken_as_resolved": "0.95 eV"}}}, "known_limit": "Our DFT code often warns that a k-mesh, which is shifted off Γ, lacks the crystal's symmetry. For 107 bulk crystals with that warning, the HSE06 gaps were within 0.1 eV of VASP's. Its effect on the slabs is untested.", "warnings": ["Nothing tests how far the two crystals would react in time, or whether this interface could be grown. Other faces, endings or oxygen contents can give very different values."], "caution": "Some of these results are doubtful; see the notes after them.", "substrate": {"formula": "InI", "space_group": "Cmcm", "lattice_lengths_A": [4.852, 12.628, 4.711], "face": "(010)", "cells_in_the_ending": 1, "outer_planes_before_relaxing": "In, I at 0.6 Å", "on_the_relaxed_bare_face": "each element's outermost atom lies at a depth of 0.0 Å for In and 0.6 Å for I", "hse06_gap_eV": 1.42, "r2scan_rvv10_gap_without_spin_orbit_coupling_eV": 1.26, "spin_orbit_coupling_included": true, "bare_ionisation_energy_eV": 4.68, "bare_electron_affinity_eV": 3.26}, "film": {"formula": "InSe", "space_group": "P6_3/mmc", "lattice_lengths_A": [4.026, 4.026, 16.911], "face": "(0001)", "cells_in_the_ending": 1, "outer_planes_before_relaxing": "Se, In at 1.3 Å", "on_the_relaxed_bare_face": "each element's outermost atom lies at a depth of 0.0 Å for Se and 1.3 Å for In", "note": "The lattice lengths are the unstrained crystal's, and the bare levels the strained film's.", "hse06_gap_eV": 1.12, "r2scan_rvv10_gap_without_spin_orbit_coupling_eV": 0.81, "spin_orbit_coupling_included": true, "bare_ionisation_energy_eV": 5.67, "bare_electron_affinity_eV": 4.55}, "fit": "5 cells of InSe(0001) on 3 of InI(010), with [1-100] along [101], in 68.6 Å² and 108 atoms; the film is strained by +1.3% and −3.5% in the plane and +0.8% along its normal", "values": {"valence_offset_eV": -0.95, "conduction_offset_eV": -1.24, "work_of_separation_J_per_m2": 0.28, "shortest_distance_across_A": 3.54, "interface_dipole_eV": 0.05, "alignment": "staggered (type II), with the lower conduction edge in InSe and the higher valence edge in InI"}, "standard_errors": {"valence_offset_eV": 0.2, "conduction_offset_eV": 0.2, "interface_dipole_eV": 0.2}, "definitions": {"valence_offset_eV": "The film's valence edge less the substrate's.", "conduction_offset_eV": "The film's conduction edge less the substrate's.", "work_of_separation_J_per_m2": "The energy to part the interface into two relaxed slabs, with the film still strained.", "shortest_distance_across_A": "The shortest distance between an atom of the substrate and one of the film.", "interface_dipole_eV": "How far joining raises the film's levels against the substrate's, from where a common vacuum level puts them.", "standard_errors": "Rough allowances for tied endings, a field in a slab, charge in r²SCAN's bands or a semimetal's gap on the k-mesh. They aren't statistical, and leave out the method's own error."}, "search": ["the learned potential PET-MAD, with D3's dispersion, relaxed 32 placings, and has a work of separation of 0.30 J/m² for this one", "InI ends, before relaxing and in one cell of its face, in In, I at 0.6 Å", "InSe ends, before relaxing and in one cell of its face, in Se, In at 1.3 Å"], "other_endings": [], "bonding": "shortest distance across 3.54 Å (Se–In, the film's atom first); contacts within 1.17 times their covalent radii and 0.7 Å of both atoms' shortest: none", "structure": {"cell_A": [[4.711, 4.852, 0.0], [-9.422, 4.852, 0.0], [0.0, 0.0, 61.44]], "symbols": "In I I In In I I In In I I In In I I In In I I In In I I In In I I In In I I In In I I In In I I In In I I In In I I In Se In In Se Se In In Se Se In In Se Se In In Se Se In In Se Se In In Se Se In In Se Se In In Se Se In In Se Se In In Se Se In In Se Se In In Se Se In In Se Se In In Se Se In In Se", "substrate_atoms": 48, "positions_from_the_learned_potential_A": [[-8.24, 4.85, 6.66], [-1.17, 7.28, 7.24], [-3.53, 4.85, 9.87], [-1.18, 7.27, 10.45], [-3.53, 7.28, 12.97], [-5.89, 4.85, 13.56], [-3.53, 7.28, 16.18], [-1.18, 4.85, 16.76], [-8.24, 4.85, 19.28], [-1.18, 7.28, 19.87], [-3.53, 4.85, 22.49], [-1.18, 7.28, 23.08], [-3.53, 7.28, 25.62], [-5.87, 4.87, 26.13], [-3.5, 7.33, 28.78], [-1.19, 4.84, 29.37], [1.19, 4.85, 6.66], [-5.88, 7.28, 7.24], [-8.24, 4.85, 9.87], [-5.9, 7.27, 10.45], [1.18, 2.43, 12.97], [3.53, 4.85, 13.56], [1.18, 2.43, 16.18], [-5.89, 4.85, 16.76], [1.18, 4.85, 19.28], [-5.89, 7.28, 19.87], [-8.24, 4.85, 22.49], [-5.89, 7.28, 23.08], [1.17, 2.41, 25.62], [3.5, 4.83, 26.14], [1.12, 2.38, 28.78], [-5.84, 4.9, 29.38], [-3.52, 4.85, 6.66], [-1.17, 2.43, 7.24], [1.18, 4.85, 9.87], [-1.18, 2.42, 10.45], [-3.53, 2.43, 12.97], [-1.18, 4.85, 13.56], [-3.53, 2.43, 16.18], [3.53, 4.85, 16.76], [-3.53, 4.85, 19.28], [-1.18, 2.43, 19.87], [1.18, 4.85, 22.49], [-1.18, 2.43, 23.08], [-3.53, 2.41, 25.63], [-1.19, 4.85, 26.12], [-3.54, 2.42, 28.79], [3.47, 4.78, 29.4], [-0.25, 1.49, 54.78], [-2.44, 2.18, 53.48], [-2.45, 2.18, 50.69], [-0.26, 1.5, 49.4], [-2.45, 2.19, 46.25], [-0.25, 1.51, 44.96], [-0.26, 1.5, 42.17], [-2.45, 2.19, 40.88], [-0.26, 1.48, 37.73], [-2.45, 2.18, 36.44], [-2.46, 2.17, 33.65], [-0.26, 1.48, 32.36], [-3.08, 4.4, 54.78], [-5.27, 5.09, 53.48], [-5.28, 5.09, 50.69], [-3.08, 4.41, 49.4], [-5.27, 5.1, 46.25], [-3.08, 4.42, 44.96], [-3.08, 4.41, 42.17], [-5.28, 5.1, 40.88], [-3.08, 4.4, 37.73], [-5.28, 5.09, 36.45], [-5.28, 5.08, 33.66], [-3.1, 4.39, 32.33], [0.69, 5.37, 54.78], [-1.5, 6.06, 53.48], [-1.51, 6.06, 50.69], [0.68, 5.38, 49.4], [-1.5, 6.08, 46.25], [0.69, 5.39, 44.96], [0.69, 5.38, 42.17], [-1.51, 6.07, 40.88], [0.68, 5.37, 37.73], [-1.51, 6.05, 36.45], [-1.5, 6.03, 33.66], [0.69, 5.35, 32.33], [-5.91, 7.31, 54.78], [1.32, 3.15, 53.48], [1.32, 3.15, 50.69], [-5.91, 7.32, 49.4], [1.32, 3.16, 46.25], [-5.91, 7.33, 44.96], [-5.91, 7.32, 42.17], [1.32, 3.16, 40.88], [-5.91, 7.31, 37.73], [1.32, 3.15, 36.45], [1.33, 3.13, 33.65], [-5.91, 7.29, 32.32], [-2.14, 8.28, 54.78], [-4.33, 8.97, 53.48], [-4.34, 8.98, 50.69], [-2.14, 8.29, 49.4], [-4.33, 8.99, 46.25], [-2.14, 8.3, 44.96], [-2.14, 8.29, 42.17], [-4.33, 8.98, 40.88], [-2.14, 8.28, 37.73], [-4.34, 8.97, 36.44], [-4.34, 8.95, 33.65], [-2.13, 8.26, 32.36]], "relaxed_positions_A": [[-8.24, 4.85, 6.66], [-1.17, 7.28, 7.24], [-3.53, 4.85, 9.87], [-1.18, 7.27, 10.45], [-3.53, 7.28, 12.97], [-5.89, 4.85, 13.56], [-3.53, 7.28, 16.18], [-1.18, 4.85, 16.76], [-8.24, 4.85, 19.28], [-1.18, 7.28, 19.87], [-3.53, 4.85, 22.49], [-1.18, 7.28, 23.08], [-3.53, 7.29, 25.59], [-5.88, 4.86, 26.15], [-3.51, 7.31, 28.81], [-1.19, 4.84, 29.32], [1.19, 4.85, 6.66], [-5.88, 7.28, 7.24], [-8.24, 4.85, 9.87], [-5.9, 7.27, 10.45], [1.18, 2.43, 12.97], [3.53, 4.85, 13.56], [1.18, 2.43, 16.18], [-5.89, 4.85, 16.76], [1.18, 4.85, 19.28], [-5.89, 7.28, 19.87], [-8.24, 4.85, 22.49], [-5.89, 7.28, 23.08], [1.17, 2.42, 25.59], [3.52, 4.84, 26.16], [1.14, 2.4, 28.8], [-5.85, 4.9, 29.33], [-3.52, 4.85, 6.66], [-1.17, 2.43, 7.24], [1.18, 4.85, 9.87], [-1.18, 2.42, 10.45], [-3.53, 2.43, 12.97], [-1.18, 4.85, 13.56], [-3.53, 2.43, 16.18], [3.53, 4.85, 16.76], [-3.53, 4.85, 19.28], [-1.18, 2.43, 19.87], [1.18, 4.85, 22.49], [-1.18, 2.43, 23.08], [-3.53, 2.42, 25.6], [-1.18, 4.85, 26.14], [-3.54, 2.42, 28.82], [3.47, 4.8, 29.35], [-0.25, 1.49, 54.78], [-2.44, 2.18, 53.49], [-2.45, 2.18, 50.7], [-0.25, 1.49, 49.41], [-2.44, 2.19, 46.26], [-0.25, 1.51, 44.97], [-0.25, 1.5, 42.18], [-2.44, 2.19, 40.88], [-0.25, 1.48, 37.74], [-2.45, 2.17, 36.45], [-2.46, 2.17, 33.66], [-0.26, 1.48, 32.38], [-3.07, 4.4, 54.78], [-5.27, 5.09, 53.49], [-5.27, 5.09, 50.7], [-3.08, 4.41, 49.41], [-5.27, 5.1, 46.26], [-3.08, 4.42, 44.97], [-3.08, 4.41, 42.18], [-5.27, 5.1, 40.88], [-3.08, 4.39, 37.74], [-5.27, 5.09, 36.45], [-5.28, 5.08, 33.67], [-3.1, 4.39, 32.36], [0.69, 5.37, 54.78], [-1.5, 6.06, 53.49], [-1.5, 6.06, 50.7], [0.69, 5.38, 49.41], [-1.5, 6.07, 46.26], [0.69, 5.39, 44.97], [0.69, 5.38, 42.18], [-1.5, 6.07, 40.88], [0.69, 5.36, 37.74], [-1.5, 6.05, 36.45], [-1.51, 6.03, 33.67], [0.69, 5.35, 32.36], [-5.9, 7.31, 54.78], [1.33, 3.15, 53.49], [1.32, 3.15, 50.7], [-5.91, 7.32, 49.41], [1.33, 3.16, 46.26], [-5.9, 7.33, 44.97], [-5.9, 7.32, 42.18], [1.33, 3.16, 40.88], [-5.91, 7.3, 37.74], [1.33, 3.14, 36.45], [1.33, 3.14, 33.66], [-5.91, 7.29, 32.35], [-2.13, 8.28, 54.78], [-4.32, 8.97, 53.49], [-4.33, 8.97, 50.7], [-2.14, 8.29, 49.41], [-4.32, 8.98, 46.26], [-2.13, 8.3, 44.97], [-2.13, 8.29, 42.18], [-4.33, 8.98, 40.88], [-2.14, 8.28, 37.74], [-4.33, 8.96, 36.45], [-4.35, 8.95, 33.66], [-2.14, 8.26, 32.39]], "largest_force_eV_per_A": 0.007}, "notes_on_the_results": {"warnings": ["In r²SCAN's narrower gaps the two crystals' bands overlap, so charge that passes between them may make the offsets too small."]}, "run_times": ["structure search with the learned potential PET-MAD and D3 (108 atoms): 76 s on 16 vCPUs (AMD EPYC).", "r²SCAN+rVV10 potentials and edges of a bulk crystal in our DFT code, 2 runs (4 to 8 atoms): 4 to 8 s each on 16 vCPUs (AMD EPYC, Intel Xeon).", "HSE06 band edges of a bulk crystal in our DFT code, 2 runs (4 to 8 atoms): 8 to 14 s each on 16 vCPUs (AMD EPYC, Intel Xeon).", "r²SCAN+rVV10 relaxation of a slab in our DFT code, 3 runs (48 to 108 atoms): 36 to 314 s each on 16 vCPUs (AMD EPYC, Intel Xeon).", "r²SCAN+rVV10 single point of a slab in our DFT code, 3 runs (48 to 108 atoms): 30 to 149 s each on 16 vCPUs (AMD EPYC, Intel Xeon)."]}